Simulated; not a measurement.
{"series": "Pairs of As on a site of B with a defect on a site of B in zinc-blende BAs, at the charge +1", "what_changes": "the partner", "about": "These values are gathered from the members' own records, and the series may have further members that aren't given here. A pair of members is compared in the methods that have both. The methods disagree on it if two put it in opposite orders, each by more than any stated margin, and it's otherwise too close to tell if one is within that margin. Signs are counted likewise. A percentage is null where the mean size is within the margin. Agreement between methods doesn't show that they're right.", "quantities": [{"quantity": "the relaxation volume with the Fermi level tied to the conduction band's edge, in Å³", "methods_and_checks": ["Plane-wave PAW DFT, from supercells' stresses, with each method on its own lattice. Against measurements, and as a share of their mean size, HSE06 missed the volumes of 12 dopants in Si, Ge, GaAs and diamond by 20% on average, the pressure shifts of 16 levels in Si, Ge, GaAs and InP by 19%, and the traceless dipoles of 6 defects in Si and diamond by 26%, with every clear sign right. Most of those levels' shifts are largely the band's own. No other host was checked, and so no oxide or nitride."], "members": [{"member": "As on a site of B", "HSE06": 32.4, "DD-r²SCAN": 33.0, "r²SCAN": 33.5, "HSEsol": 31.3}, {"member": "Be on a site of B", "HSE06": 20.7, "DD-r²SCAN": 21.0, "r²SCAN": 21.2}, {"member": "Si on a site of B", "note": "In the search this pair lay above its separated parts at every Fermi level, so it isn't bound, and would last only while they can't move.", "HSE06": 30.5, "DD-r²SCAN": 31.0, "r²SCAN": 31.7}, {"member": "a vacancy of B", "HSE06": 13.1, "DD-r²SCAN": 13.5, "r²SCAN": 13.5}], "agreement": {"margin": 0.7, "all methods": {"on_each_member's_sign": {"agree": 4, "disagree": 0}, "on_each_pair's_order": {"agree": 6, "disagree": 0}}, "DD-r²SCAN against HSE06": {"on_each_member's_sign": {"agree": 4, "disagree": 0}, "on_each_pair's_order": {"agree": 6, "disagree": 0}, "mean_difference": 0.45, "mean_absolute_difference_as_percent_of_the_mean_size": 1.9, "mean_absolute_difference_in_changes_between_members_as_percent_of_their_mean_size": 1.5}, "r²SCAN against HSE06": {"on_each_member's_sign": {"agree": 4, "disagree": 0}, "on_each_pair's_order": {"agree": 6, "disagree": 0}, "mean_difference": 0.8, "mean_absolute_difference_as_percent_of_the_mean_size": 3.3, "mean_absolute_difference_in_changes_between_members_as_percent_of_their_mean_size": 4.4}}}]}